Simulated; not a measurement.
{"property": "local vibrational modes of a defect", "host": "wurtzite BeO", "formula": "BeO", "defect": "F on a site of O paired with an interstitial H", "symbol": "F_O–H_i", "charge": "0", "space_group_of_the_host": "P6_3mc", "series": ["Local modes of an interstitial H paired with another defect, in wurtzite BeO", "Local modes of F_O–H_i in wurtzite BeO, by charge", "Local modes of F_O–H_i(0) across hosts"], "method": "Every value is calculated by DFT, and not measured, in the plane-wave PAW program VASP 6.6.1, and is in the meta-GGA r²SCAN unless it's under another method's name. The cell has 104 sites, on the lattice of r²SCAN in our DFT code, with one mean-value k-point, a cutoff of 500 eV and the PAW files Be, F_GW_new, H_GW and O_GW_new. Each run began with a rough one in PBEsol. The form and spin that it starts from were the lowest at this charge in HSE06, in a search of many sites, shapes and spins in our DFT code, on an earlier build, in which this charge is stable for some Fermi levels. That leaves out states whose carrier spreads into the host's bands. Such a search misses a lower form in about 4% of cases. r²SCAN relaxed that start, and moved each light atom (H#2 and F#1) by ±0.02 Å along three axes. The other force constants began as the perfect supercell's in r²SCAN, with guessed springs for new bonds. Those that a local mode needs were then calculated, by further moves along it, until at least 95% of it lay along calculated moves. That analysis is by our own code. To compare methods, the screened hybrid HSE06 and the GGAs PBEsol and RPBE were each set to relax the defect in that cell, and to move it there along the highest of those modes, up to three (only the highest of a degenerate set), allowing for a small change in their shape. All keep that one lattice. Each method's own would change its values. A stretch's anharmonic levels solve Schrödinger's equation on r²SCAN's curve along that mode alone. That leaves out its coupling to bends, rotation and the neighbours' own motion, which matters most for H between two atoms or in a strong hydrogen bond. There is no dispersion term, spin–orbit coupling, temperature or zero-point expansion of the lattice.", "lab_check": "For modes of H, r²SCAN passed a check against 43 measured lines, mostly stretches, in Si, Ge, III–V and II–VI compounds and oxides. Taking the anharmonic fundamental where one is given, it was 3.3% off on average and 12% at worst, and its changes between defects in one host were 15% off, with the right sign in all 61 that were over 3%. Ten of those stretches have only a harmonic value, which was 5% too high on average. With the same anharmonic shifts, HSE06 was about 4% off (mostly too high), PBEsol 6% (mostly too low) and RPBE 3%. For modes of heavier atoms, r²SCAN passed a check against 45 measured lines in semiconductors, with none in an oxide. It found no mode for one. Its harmonic values of the rest were 2.0% off on average and 9% at worst, and its changes between defects in one host were 8% off, with the right sign in 269 of the 270 that were over 3%. HSE06 was about 2% off, and PBEsol and RPBE 3 to 4% too low. Over both H and heavier atoms, 45 isotope shifts were 4.6% off. Most of the measured lines were read in abstracts, reviews and tables, and no mode in a gap of the host's bands was among them.", "known_error": "In 95 defects in oxides, nitrides and other crystals with wide gaps, a cell of about twice this size changed local modes by 0.5% on average and 2.6% at most, but for one that relaxed otherwise. A 2×2×2 k-mesh changed those of about 120 defects by 0.2% on average and 3% at most. Harder PAW files at 950 eV changed 115 defects' modes by 0.5% on average and 7% at most. Moving every atom changed three defects' by at most 0.2%. A mode near a band's edge can count as local in one cell and not in another, and one can be missed if it's weakly localised, above all in a gap, or if it lies mostly on a displaced neighbour. Under 1,000 cm⁻¹ HSE06's values, which come from its forces, are now and then rough. ", "definitions": "A local mode here lies outside the perfect crystal's phonon bands (over 1% above their top, or in a gap and 2.5% clear of them), and has at least 30% of its kinetic energy on the light atoms and their neighbours. The defect's other atoms may have modes of their own, which are given apart, and only where they were calculated and lie over 2% above the bands. The point group is that of the atoms within about 3 Å of the defect, to 0.05 Å. Modes that it makes degenerate are given as one, at their mean, since the cell's shape and its k-points can split them, and can lower the point group too. Wavenumbers are harmonic unless they're called anharmonic, and are for each element's commonest isotope. Whether a mode shows in infrared absorption or Raman scattering isn't calculated. A light atom's force constants and own wavenumbers are with every other atom held, along its three principal axes, and aren't lines of a spectrum. Its quartiles are those of the wavenumbers among which its kinetic energy along that axis is shared once all atoms move. Inside the host's bands these are rough, since they rest mostly on the perfect crystal's force constants, and are no sharp lines. A small v is a vacancy.", "structure_in_r²SCAN": {"shape": "One F lies 0.56 Å from a 4-fold site of O, with 2 Be at 1.56 to 1.57 Å and 1 H at 1.89 Å. One H lies between the sites, with 2 Be at 1.38 Å. Those two atoms are 1.89 Å apart.", "point_group": "Cs", "atoms_Å": {"F#1": "0.000 0.000 0.000", "H#2": "0.000 1.540 1.096", "Be#3": "1.367 1.397 0.991", "Be#4": "-1.368 1.400 0.990", "Be#5": "0.003 -1.302 0.855", "Be#6": "0.000 0.365 -1.522"}, "largest_force_left_eV/Å": 0.004}, "electrons_in_r²SCAN": {"net_spin_μB": 0, "least_gap_within_one_spin_at_the_k_point_eV": 7.21, "energies_of_other_net_spins_above_it_unrelaxed_eV": {"2 μB": 7.52}}, "top_of_the_host's_phonon_bands_in_r²SCAN": "1090 cm⁻¹, from the force constants of a perfect cell of 224 sites. Those lack the long-range field of the longest longitudinal optical waves, which may lie higher, or in a gap. Without that field a gap among the optical bands can also close, and a mode in it then isn't listed.", "local_modes": [{"r²SCAN_wavenumber_cm⁻¹": 2440, "degeneracy": 1, "lies": "124% above the host's phonon bands", "motion": "H#2 moves to and fro between Be#3 and Be#4, lengthening one distance as it shortens the other: an asymmetric stretch.", "shares_of_its_kinetic_energy": {"H#2": 0.97}, "moves_for_a_longest_of_1": {"H#2": "-1.00 0.00 0.00"}, "changes_of_bonds_with_those_moves": {"H#2–Be#3": 1.03, "H#2–Be#4": -1.03}, "direction_of_H#2's_move": "90° from the c axis", "isotopes_in_r²SCAN": [{"change": "D in place of H at H#2", "wavenumber_cm⁻¹": 1756, "shift_cm⁻¹": -683.7, "ratio_of_H's_to_D's": 1.389}], "anharmonic_in_r²SCAN": {"fundamental_cm⁻¹": "not given, as the stretch pulls on the neighbours too hard for one coordinate to describe it, which makes its harmonic value rough too", "change_in_Be#3–H#2_in_Å_and_energy_in_eV": ["-0.302 1.120", "-0.151 0.253", "0.000 0.000", "0.151 0.253", "0.302 1.118"]}, "by_method_cm⁻¹": {"r²SCAN": 2440, "HSE06": 2439, "PBEsol": 2398, "RPBE": 2435}, "methods'_range_as_%_of_their_mean": 1.7}, {"r²SCAN_wavenumber_cm⁻¹": 1396, "degeneracy": 1, "lies": "28% above the host's phonon bands", "motion": "H#2 moves across its bonds to Be#3 and Be#4: a bend, or wag.", "shares_of_its_kinetic_energy": {"H#2": 0.9, "F#1": 0.05}, "moves_for_a_longest_of_1": {"F#1": "0.00 -0.04 -0.03", "H#2": "0.00 0.89 0.46"}, "changes_of_bonds_with_those_moves": {"H#2–Be#3": 0.16, "H#2–Be#4": 0.16, "F#1–H#2": 1.04}, "direction_of_H#2's_move": "62° from the c axis", "isotopes_in_r²SCAN": [{"change": "D in place of H at H#2", "no_value": "It then mixes with other modes, or no longer counts as local."}], "by_method_cm⁻¹": {"r²SCAN": 1396, "HSE06": 1365, "PBEsol": 1328, "RPBE": 1386}, "methods'_range_as_%_of_their_mean": 5.0}, {"r²SCAN_wavenumber_cm⁻¹": 1264, "degeneracy": 1, "lies": "16% above the host's phonon bands", "motion": "H#2 moves across its bonds to Be#3 and Be#4: a bend, or wag.", "shares_of_its_kinetic_energy": {"H#2": 0.88}, "moves_for_a_longest_of_1": {"H#2": "0.00 -0.46 0.89"}, "changes_of_bonds_with_those_moves": {"F#1–H#2": 0.15}, "direction_of_H#2's_move": "27° from the c axis", "isotopes_in_r²SCAN": [{"change": "D in place of H at H#2", "no_value": "It then mixes with other modes, or no longer counts as local."}], "by_method_cm⁻¹": {"r²SCAN": 1264, "HSE06": 1242, "PBEsol": 1220, "RPBE": 1271}, "methods'_range_as_%_of_their_mean": 4.1}], "light_atoms_in_r²SCAN": [{"atom": "H#2", "neighbours_Å": {"Be#3": 1.378, "Be#4": 1.379}, "angle_between_them_°": 165, "principal_axes": [{"axis": "-1.00 0.00 0.00", "force_constant_eV/Å²": 21.4, "own_wavenumber_cm⁻¹": 2401, "quartiles_cm⁻¹": [2440, 2440, 2440]}, {"axis": "0.00 0.88 0.48", "force_constant_eV/Å²": 6.61, "own_wavenumber_cm⁻¹": 1335, "quartiles_cm⁻¹": [1400, 1400, 1400]}, {"axis": "0.00 -0.48 0.88", "force_constant_eV/Å²": 5.37, "own_wavenumber_cm⁻¹": 1203, "quartiles_cm⁻¹": [1260, 1260, 1260]}], "harmonic_zero_point_energy_saved_by_D_meV": 88}, {"atom": "F#1", "neighbours_Å": {"Be#5": 1.558, "Be#6": 1.565, "H#2": 1.89}, "principal_axes": [{"axis": "0.00 -0.64 0.76", "force_constant_eV/Å²": 19.9, "own_wavenumber_cm⁻¹": 534, "quartiles_cm⁻¹": [290, 440, 690]}, {"axis": "0.00 0.76 0.64", "force_constant_eV/Å²": 17.9, "own_wavenumber_cm⁻¹": 506, "quartiles_cm⁻¹": [210, 290, 490]}, {"axis": "1.00 -0.01 0.00", "force_constant_eV/Å²": 3.85, "own_wavenumber_cm⁻¹": 235, "quartiles_cm⁻¹": [110, 110, 110]}]}], "bonds_by_method_Å": {"mean from H#2 to Be#3 and Be#4": {"r²SCAN": 1.379, "HSE06": 1.383, "PBEsol": 1.393, "RPBE": 1.384}, "mean from F#1 to Be#5 and Be#6": {"r²SCAN": 1.561, "HSE06": 1.558, "PBEsol": 1.573, "RPBE": 1.584}}, "host_crystal": {"primitive_cell_Å": ["2.6907 0.0000 0.0000", "-1.3454 2.3303 0.0000", "0.0000 0.0000 4.3706"], "supercell_matrices": {"104 sites": [[-1, -4, 0], [-3, 1, 0], [-1, -2, -2]]}}, "run_times": ["r²SCAN relaxation, force constants and local modes, in VASP, in the small cell (105 atoms): 1,339 s on 16 vCPUs (AMD EPYC).", "HSE06 relaxation and displacements, in VASP, in the small cell (105 atoms): 2,516 s on 16 vCPUs (AMD EPYC).", "PBEsol relaxation and displacements, in VASP, in the small cell (105 atoms): 261 s on 16 vCPUs (AMD EPYC).", "RPBE relaxation and displacements, in VASP, in the small cell (105 atoms): 401 s on 16 vCPUs (AMD EPYC).", "r²SCAN single point at another spin, in VASP, in the small cell (105 atoms): 175 s on 16 vCPUs (AMD EPYC)."]}